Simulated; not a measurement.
{"formula": "La2Rh3Cu", "space_group": "R-3m", "property": "orbital make-up of the electronic states", "method": {"name": "r²SCAN, with Löwdin's projections of the states", "program": "our DFT code", "known_error": "In our tests on 61 crystals, our DFT code and VASP agreed within 0.05 eV on a centre and 1 point on a share nine times in ten, but another choice of orbitals often changes a share by 10 to 60% of itself, and typically moves a centre by 0.1 eV, or by 0.3 for an early metal's d and 0.7 for a metal's p."}, "notes": ["Our DFT code projects the states on free atoms' orbitals, made orthogonal by Löwdin's method, and our own script averages over energy, so counts and shares are approximate.", "A shell's centre is the mean energy of the middle 80% of its filled states, over all its element's atoms, and its marks are the means around their 10% and 90% points. Its count includes its share of the bonds, so a formally empty shell has one too.", "Energies are from the Fermi level, and states are counted down to −12 eV, or −17 for La 5d. A shell may have gaps between its marks, so its centre is a mean and needn't be a level. Weight in a distant band can pull a mark far out, and the centre too.", "Densities of states are of both spins, and are converged to about 5%, except beside narrow peaks and in dips. Those at the Fermi level are averaged over about 0.1 eV, so beside a steep edge they take in its tail.", "The rest of the states lies in shells that aren't named, such as most elements' outer s, or in no orbital, as between the atoms. Most metals' empty p shells aren't projected on, so their neighbours' counts and shares take in part of that weight.", "The d shell of La is wide enough to take in part of the neighbours' states, so its weight in the filled states and at the Fermi level can be too high.", "The f shell of La is empty in the free atom, so its count is mixed in from other states, and its weight in the filled states and at the Fermi level depends much on the projection."], "structure": {"cell": {"a": 5.555, "c": 12.363}, "sites": [["La", "6c", 0, 0, 0.3701], ["Rh", "9d", 0.5, 0, 0.5], ["Cu", "3a", 0, 0, 0]], "relaxed_in": "r²SCAN", "starting_structure": "a guess, made by putting other elements into another crystal's structure, and relaxing or resizing it with learned potentials"}, "values": {"filled_shells": {"La 5d": {"electrons_per_atom": 2.3, "centre_eV": -2.75, "lower_mark_eV": -4.6, "upper_mark_eV": -0.8}, "La 4f": {"electrons_per_atom": 0.3, "centre_eV": -1.96, "lower_mark_eV": -3.7, "upper_mark_eV": -0.6}, "Rh 4d": {"electrons_per_atom": 8.3, "centre_eV": -2.32, "lower_mark_eV": -4.0, "upper_mark_eV": -0.8}, "Cu 3d": {"electrons_per_atom": 9.6, "centre_eV": -3.03, "lower_mark_eV": -3.9, "upper_mark_eV": -1.6}}, "states_at_the_fermi_level_per_eV_per_atom": 0.53, "mean_states_per_eV_per_atom_in_ranges_from_the_fermi_level": {"−1.5 to 0 eV": 1.04, "−0.3 to 0 eV": 0.53, "0 to 0.3 eV": 0.53, "0 to 1.5 eV": 0.66}, "shares_at_the_fermi_level_percent": {"Rh 4d": 50, "La 5d": 24, "Cu 3d": 8, "La 4f": 3, "the rest": 15}, "states_at_the_fermi_level_per_eV_per_atom_of_its_element": {"La 5d": 0.39, "La 4f": 0.043, "Rh 4d": 0.52, "Cu 3d": 0.26}}, "ground_state": {"method": "r²SCAN", "program": "our DFT code", "energy_above_hull_meV_per_atom": 11, "magnetic_order": "none"}, "notes_on_the_results": {"notes": ["Within 1.5 eV of the Fermi level the density of states, per eV and atom and averaged over about 0.1 eV, is highest (2.20) at the lower end of that range. Within 1.5 eV of the Fermi level it is lowest (0.40) at +0.85 eV."]}, "run_times": {"this_property": ["Our DFT code, r²SCAN single point with density of states (6 atoms, 8×8×8 k-mesh, 15×15×15 k-mesh for the density of states): 15 s on 16 vCPUs (AMD EPYC)."]}}